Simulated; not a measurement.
{"property": "nucleation of a metal on a surface: a small cluster, flat against heaped", "metal": "In", "atoms": 2, "substrate": "graphene", "series": ["In clusters on graphene, by the number of atoms", "Clusters of 2 atoms on graphene, by the metal", "Clusters of 2 In atoms, by the substrate"], "slab": "It's one free-standing layer. Its cell has 50 atoms.", "method": "Plane-wave PAW DFT, with a dipole correction, a 4×4 k-mesh and 0.05 eV of Gaussian smearing, from which the energies are extrapolated to none. r²SCAN+rVV10 (cutoff 450 eV) chose the structures. PBEsol (420 eV) and rev-vdW-DF2 (420 eV) relaxed those again wherever they give a value, with no wider search. Each of these has its own lattice constant. In the DFT code each final energy had a search for lower electronic states with collinear spins, which doesn't try every magnetic order. There is no spin–orbit, zero-point or thermal term, and no vibrations were calculated. The free atom is in each method's lowest state, which needn't be the real atom's.", "search": "The learned potentials PET-MAD-S v1.6.0 and PET-OMat-S v1.0.0 (with D3) and a third one relaxed 350 random, grown and altered starts, and any that split or came within 4.3 Å of its periodic image was dropped. r²SCAN+rVV10 at 450 eV on a 2×2 k-mesh shifted off Γ began to relax 11 of their low structures, and went on with 7, of which 2 had the full settings. A potential also chose some of the relaxations' steps, but every structure here ends on DFT's own forces (at most 0.06 eV/Å, or 0.08 in the other relaxed methods).", "definitions": "A cluster is heaped if an atom sits on top of others, or stands over 1.2 Å above one and clearly further from the slab, so an upright one counts. Any other is called flat, and can be tilted, puckered or even three-dimensional. Either may be a saddle. One under which a bond of the slab has parted counts apart, as reacted. Reactions, alloying and defects weren't searched for. But for their difference, the energies are of the lower of flat and heaped, and a positive binding is a gain.", "known_errors": "This method missed our own marks against measurements. In r²SCAN+rVV10, dimers' binding on metals had a median error of 47% (0.09 eV; always guessing the measured median gives 34%), too strong in 6 of 14, with the right sign in 10 of 11 changes over 0.1 eV. Lone atoms' binding, nearly all on metals, had a median error of 26% (0.53 eV; always guessing the measured median gives 15%), too strong in 21 of 26, with the right sign in 48 of 62 changes over 0.1 eV. Whether the flat cluster of six is the lower gave the observed wetting in 50 of 59 pairs, and wrongly said 'wets' in 9 and 'does not wet' in 0, while guessing that metals alone are wetted gets 50. No nitride, silica or passivated face was among these. A search of twice the effort from another seed, on 25 random pairs of this sort, ended over 0.1 eV lower for 8 of 129 structures and as much higher for 1 (by at most 1.2 eV, or 11% of that one's binding against free atoms). It found 6 forms that the first hadn't, and missed 3. With a denser mesh (and a metal one layer thicker) or a wider sheet, the binding per atom of 12 clusters of four against free atoms moved by at most 0.09 eV (2%). Heaped less flat moved by at most 0.11 eV (10% of its mean size), but for one case whose new search missed the lowest heap, by 2.0 eV.", "energies_eV": {"binding per atom, against lone adatoms": {"r²SCAN+rVV10": 0.21, "PBEsol": 0.1, "rev-vdW-DF2": 0.15}, "binding of the last atom, against a lone adatom": {"r²SCAN+rVV10": 0.42, "PBEsol": 0.2, "rev-vdW-DF2": 0.3}, "binding per atom, against free atoms": {"r²SCAN+rVV10": 1.07, "PBEsol": 1.06, "rev-vdW-DF2": 1.05}}, "agreement_on_the_sign": {"binding per atom, against lone adatoms": "all 3 methods agree"}, "forms_not_found": {"heaped": "Of the heaped structures that r²SCAN+rVV10 followed, 3 became flat."}, "structures_in_r²SCAN+rVV10": {"surface_cell_ang": [[12.27, 0.0], [6.14, 10.63]], "flat": {"shape": "a line", "raised_atoms": 0, "distances_between_neighbours_ang": [3.26], "each_atom's_nearest_in_the_slab_ang": ["C 2.90, C 2.92, C 3.23, C 3.26", "C 2.91, C 2.92, C 3.24, C 3.26"], "heights_over_the_clean_slab's_highest_atom_but_H_ang": [2.8, 2.81], "largest_move_of_a_slab_atom_but_H_ang": 0.02, "bader_charge_e": 0.63, "atoms'_Hirshfeld_moments_muB": [-0.5, -0.5], "moment_of_the_cell_muB": -1.2, "work_function_eV": 3.01, "binding_within_the_cluster_lifted_off_and_frozen_eV": 1.36, "binding_of_that_frozen_cluster_to_the_slab_eV": 0.79, "distance_to_its_periodic_image_ang": 9.0, "atoms_from_its_middle_ang": ["In -0.81 -1.41 0.00", "In 0.81 1.41 0.00"], "nearest_slab_atoms_ang": ["C -0.02 -1.40 -2.79", "C 1.21 0.73 -2.79", "C -1.25 -0.69 -2.79", "C -0.03 1.44 -2.79", "C -0.02 -2.82 -2.80", "C 2.44 1.44 -2.80", "C -2.48 -1.40 -2.80", "C -0.02 2.86 -2.80"]}}, "lone_adatom": {"binding_against_the_free_atom_eV": {"r²SCAN+rVV10": 0.86, "PBEsol": 0.96, "rev-vdW-DF2": 0.9}, "in_r²SCAN+rVV10": {"each_atom's_nearest_in_the_slab_ang": ["C 2.78, C 2.78, C 2.78, C 2.79, C 2.79, C 2.79"], "heights_over_the_clean_slab's_highest_atom_but_H_ang": [2.39], "largest_move_of_a_slab_atom_but_H_ang": 0.01, "bader_charge_e": 0.69, "atoms'_Hirshfeld_moments_muB": [0.0], "moment_of_the_cell_muB": 0.0, "work_function_eV": 2.61}}, "free_atom's_unpaired_electrons": {"r²SCAN+rVV10": 1.0, "PBEsol": 1.0, "rev-vdW-DF2": 1.0}, "clean_slab_in_r²SCAN+rVV10": {"work_function_eV": 4.27}, "run_times": ["relaxations with a learned potential, and not DFT, 5 runs (51 to 52 atoms): 1 to 8 s each on one shared H100.", "search for a cluster's structures on the learned potential PET-MAD-S v1.6.0, 2 runs (51 to 52 atoms): 61 to 147 s each on 8 vCPUs (Intel Xeon).", "search for a cluster's structures on the learned potential PET-OMat-S v1.0.0, 2 runs (51 to 52 atoms): 46 to 101 s each on 8 vCPUs (Intel Xeon).", "r²SCAN+rVV10 points of a first look at a cluster, in the DFT code, 4 runs (51 to 52 atoms): 46 to 145 s each on 8 vCPUs (AMD EPYC, Intel Xeon).", "r²SCAN+rVV10 points of a first look at a cluster (first steps chosen on PET-MAD-S v1.6.0, corrected to them), in the DFT code, 5 runs (51 to 52 atoms): 69 to 205 s each on 8 vCPUs (AMD EPYC, AMD EPYC 9755, Intel Xeon).", "r²SCAN+rVV10 points of a first look at a cluster (first steps chosen on PET-OMat-S v1.0.0, corrected to them), in the DFT code, 9 runs (51 to 52 atoms): 52 to 155 s each on 8 vCPUs (AMD EPYC, Intel Xeon).", "r²SCAN+rVV10 points that relax a cluster, in the DFT code, 2 runs (51 to 52 atoms): 22 to 50 s each on 8 vCPUs (AMD EPYC).", "r²SCAN+rVV10 points that relax a cluster (first steps chosen on PET-OMat-S v1.0.0, corrected to them), in the DFT code, 5 runs (51 to 52 atoms): 39 to 189 s each on 8 vCPUs (AMD EPYC, AMD EPYC 9755, Intel Xeon).", "r²SCAN+rVV10 points that relax a cluster (first steps chosen on PET-MAD-S v1.6.0, corrected to them), in the DFT code, 4 runs (52 atoms): 284 to 777 s each on 8 vCPUs (Intel Xeon).", "r²SCAN+rVV10 points that relax a cluster, with the search for lower states (first steps chosen on PET-MAD-S v1.6.0, corrected to them), in the DFT code, 2 runs (52 atoms): 533 to 591 s each on 16 vCPUs (AMD EPYC, AMD EPYC 9755).", "PBEsol points that relax a cluster, with the search for lower states (first steps chosen on PET-MAD-S v1.6.0, corrected to them), in the DFT code (52 atoms): 231 s on 16 vCPUs (Intel Xeon).", "rev-vdW-DF2 points that relax a cluster, with the search for lower states (first steps chosen on PET-MAD-S v1.6.0, corrected to them), in the DFT code (52 atoms): 312 s on 16 vCPUs (AMD EPYC 9755).", "r²SCAN+rVV10 single points of a cluster lifted off its slab, with the search for lower states, in the DFT code (2 atoms): 94 s on 8 vCPUs (AMD EPYC 9755).", "r²SCAN+rVV10 scan of a sheet's lattice constant in the DFT code (2 atoms): 6 s on 8 vCPUs (AMD EPYC).", "r²SCAN+rVV10 relaxation of a clean slab (50 atoms): 83 s on 16 vCPUs (AMD EPYC).", "test of whether clusters break a slab's bonds, on the learned potential PET-MAD-S v1.6.0 (54 atoms): 57 s on 4 vCPUs (Intel Xeon).", "test of whether clusters break a slab's bonds, on the learned potential PET-OMat-S v1.0.0 (54 atoms): 38 s on 4 vCPUs (Intel Xeon).", "drawing of a cluster's random starts, 14 runs (51 to 56 atoms): 1 to 3 s each on 4 vCPUs (AMD EPYC, Intel Xeon).", "r²SCAN+rVV10 points that relax a cluster, with the search for lower states (first steps chosen on PET-OMat-S v1.0.0, corrected to them), in the DFT code (51 atoms): 218 s on 16 vCPUs (Intel Xeon).", "PBEsol scan of a sheet's lattice constant in the DFT code (2 atoms): 5 s on 8 vCPUs (AMD EPYC).", "PBEsol relaxation of a clean slab, 2 runs (50 atoms): 5 to 56 s each on 16 vCPUs (AMD EPYC).", "PBEsol points that relax a cluster, with the search for lower states (first steps chosen on PET-OMat-S v1.0.0, corrected to them), in the DFT code (51 atoms): 68 s on 16 vCPUs (AMD EPYC).", "rev-vdW-DF2 scan of a sheet's lattice constant in the DFT code (2 atoms): 8 s on 8 vCPUs (AMD EPYC).", "rev-vdW-DF2 relaxation of a clean slab, 2 runs (50 atoms): 7 to 63 s each on 16 vCPUs (AMD EPYC).", "rev-vdW-DF2 points that relax a cluster, with the search for lower states (first steps chosen on PET-OMat-S v1.0.0, corrected to them), in the DFT code (51 atoms): 127 s on 16 vCPUs (Intel Xeon).", "r²SCAN+rVV10 single point of a clean slab, with the search for lower states, in the DFT code (50 atoms): 63 s on 16 vCPUs (AMD EPYC).", "r²SCAN+rVV10 states of a free atom in the DFT code (1 atoms): 169 s on 8 vCPUs (AMD EPYC).", "PBEsol single point of a clean slab, with the search for lower states, in the DFT code (50 atoms): 43 s on 16 vCPUs (AMD EPYC).", "PBEsol states of a free atom in the DFT code (1 atoms): 49 s on 8 vCPUs (AMD EPYC).", "rev-vdW-DF2 single point of a clean slab, with the search for lower states, in the DFT code (50 atoms): 51 s on 16 vCPUs (AMD EPYC).", "rev-vdW-DF2 states of a free atom in the DFT code (1 atoms): 131 s on 8 vCPUs (AMD EPYC)."]}